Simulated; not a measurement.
{"material": "F-43m GaN(110) on Fd-3m Ge(110)", "family": "junctions of semiconductors and insulators", "design": {"substrate": "Ge", "film": "GaN F-43m", "fit": 1}, "method": "One abrupt interface between two stoichiometric slabs in vacuum, at 0 K, with the film strained to the substrate. Indices are on the axes of each space group's standard setting. Each crystal was relaxed beforehand in r²SCAN+rVV10 in VASP. The learned potential PET-MAD ranked its faces and endings, and with D3 chose the arrangement, and but for magnetic metals and some other magnets set the film's thinning and inner displacements and each slab's far face, which DFT holds as they are. r²SCAN+rVV10 in our DFT code (PAW, 480 eV, dipole correction) relaxed up to 6 Å on each side of the interface, and the same atoms of each slab alone, for up to three pairs of endings. The values are those of the pair with the highest work of separation less the cost of its two cuts, which is the potential's less what the bare slabs gain in DFT. Band edges are those of the unstrained bulk crystals in HSE06, plus any spin–orbit shift from r²SCAN in VASP, lined up by the atoms' potentials in each slab's middle, and followed to the interface along any field there.", "check_against_measurements": {"summary": "The valence offsets were compared with published measurements on 103 pairs, whatever face was measured, and the conduction offsets on 40, many of them derived from measured gaps. They were 0.91 and 0.93 eV off (root mean square). Half of the valence offsets were within 0.38 eV, but 19 missed by over 1 eV, and the worst by 3.9 eV. Sorted afterwards, those with a face that is said to be made neutral by a partly filled plane, or with a warning of a field, did no better than predicting no change, and those with a gap of over 6 eV were about 1.2 eV off. The work and the dipole are unchecked. About a fifth of the library was added after this comparison: most of its magnets, ordered alloys and semimetals, every crystal of over 24 atoms, and those with Pr, Nd or a noble gas.", "properties": {"valence offset": {"bar": "missed, with a mean error in a change of 0.92 eV, against a bar of 0.35 and 1.76 for predicting no change", "least_change_taken_as_resolved": "0.95 eV"}, "conduction offset": {"bar": "missed, with a mean error in a change of 0.70 eV, against a bar of 0.35 and 1.42 for predicting no change", "least_change_taken_as_resolved": "0.95 eV"}}}, "known_limit": "Our DFT code often warns that a k-mesh, which is shifted off Γ, lacks the crystal's symmetry. For 107 bulk crystals with that warning, the HSE06 gaps were within 0.1 eV of VASP's. Its effect on the slabs is untested.", "warnings": ["Nothing tests how far the two crystals would react in time, or whether this interface could be grown. Other faces, endings or oxygen contents can give very different values."], "caution": "Some of these results are doubtful; see the notes after them.", "substrate": {"formula": "Ge", "space_group": "Fd-3m", "lattice_lengths_A": [5.658, 5.658, 5.658], "face": "(110)", "cells_in_the_ending": 1, "outer_planes_before_relaxing": "Ge₂, Ge₂ at 2.0 Å", "hse06_gap_eV": 0.67, "r2scan_rvv10_gap_without_spin_orbit_coupling_eV": 0.44, "spin_orbit_coupling_included": true, "bare_ionisation_energy_eV": 4.75, "bare_electron_affinity_eV": 4.08}, "film": {"formula": "GaN", "space_group": "F-43m", "lattice_lengths_A": [4.497, 4.497, 4.497], "face": "(110)", "cells_in_the_ending": 1, "outer_planes_before_relaxing": "GaN, GaN at 1.6 Å", "on_the_relaxed_bare_face": "each element's outermost atom lies at a depth of 0.0 Å for N and 0.2 Å for Ga", "note": "The lattice lengths are the unstrained crystal's, and the bare levels the strained film's.", "hse06_gap_eV": 3.0, "r2scan_rvv10_gap_without_spin_orbit_coupling_eV": 2.14, "spin_orbit_coupling_included": true, "bare_ionisation_energy_eV": 6.7, "bare_electron_affinity_eV": 3.69}, "fit": "3 cells of GaN(110) on 2 of Ge(110), with [1-1-2] along [001], in 45.3 Å² and 120 atoms; the film is strained by +2.7% and +2.7% in the plane and −1.2% along its normal", "values": {"valence_offset_eV": -2.43, "conduction_offset_eV": -0.1, "work_of_separation_J_per_m2": 1.81, "shortest_distance_across_A": 1.94, "interface_dipole_eV": -0.49, "alignment": "between types I and II, as the two conduction edges are nearly level"}, "standard_errors": {}, "definitions": {"valence_offset_eV": "The film's valence edge less the substrate's.", "conduction_offset_eV": "The film's conduction edge less the substrate's.", "work_of_separation_J_per_m2": "The energy to part the interface into two relaxed slabs, with the film still strained.", "shortest_distance_across_A": "The shortest distance between an atom of the substrate and one of the film.", "interface_dipole_eV": "How far joining raises the film's levels against the substrate's, from where a common vacuum level puts them."}, "search": ["the learned potential PET-MAD, with D3's dispersion, relaxed 32 placings, and has a work of separation of 1.85 J/m² for this one", "Ge ends, before relaxing and in one cell of its face, in Ge₂, Ge₂ at 2.0 Å", "GaN ends, before relaxing and in one cell of its face, in GaN, GaN at 1.6 Å", "the far face of Ge, away from the interface, is capped with hydrogen, which the count of atoms includes"], "other_endings": [], "bonding": "shortest distance across 1.94 Å (N–Ge, the film's atom first); contacts within 1.17 times their covalent radii and 0.7 Å of both atoms' shortest: N–Ge 6.6 per nm² at 1.94–2.03 Å, Ga–Ge 6.6 per nm² at 2.36–2.68 Å", "structure": {"cell_A": [[0.0, 5.658, 0.0], [-8.002, 0.0, 0.0], [0.0, 0.0, 53.76]], "symbols": "Ge Ge Ge Ge Ge Ge Ge Ge Ge Ge Ge Ge Ge Ge Ge Ge Ge Ge Ge Ge Ge Ge H H Ge Ge Ge Ge Ge Ge Ge Ge Ge Ge Ge Ge Ge Ge Ge Ge Ge Ge Ge Ge Ge Ge H H Ga N Ga N Ga N Ga N Ga N Ga N Ga N Ga N Ga N Ga N Ga N Ga N Ga N Ga N Ga N Ga N Ga N Ga N Ga N Ga N Ga N Ga N Ga N Ga N Ga N Ga N Ga N Ga N Ga N Ga N Ga N Ga N Ga N Ga N Ga N Ga N", "substrate_atoms": 48, "positions_from_the_learned_potential_A": [[-2.0, 4.23, 8.04], [-4.0, 2.85, 8.04], [-4.0, 1.42, 10.01], [-2.0, 0.0, 10.02], [-2.0, 4.25, 12.02], [-4.0, 2.83, 12.02], [-4.0, 1.41, 14.02], [-2.0, 5.66, 14.02], [-2.0, 4.24, 16.02], [-4.0, 2.83, 16.02], [-4.0, 1.41, 18.02], [-2.0, 0.0, 18.02], [-2.0, 4.24, 20.02], [-4.0, 2.83, 20.02], [-4.0, 1.41, 22.02], [-2.0, 5.66, 22.02], [-2.02, 4.22, 23.96], [-3.99, 2.8, 24.04], [-4.01, 1.5, 26.12], [-2.02, 5.6, 25.94], [-1.7, 4.0, 27.74], [-3.98, 3.3, 27.98], [-2.0, 5.14, 6.8], [-3.99, 1.94, 6.8], [-6.0, 4.23, 8.04], [-8.0, 2.85, 8.04], [-8.0, 1.42, 10.01], [-6.0, 0.0, 10.02], [-6.0, 4.25, 12.02], [-8.0, 2.83, 12.02], [0.0, 1.41, 14.02], [-6.0, 5.66, 14.02], [-6.0, 4.24, 16.02], [0.0, 2.83, 16.02], [0.0, 1.41, 18.02], [-6.0, 0.0, 18.02], [-6.0, 4.24, 20.02], [0.0, 2.83, 20.02], [0.0, 1.41, 22.02], [-6.0, 5.66, 22.02], [-5.98, 4.23, 24.06], [-0.01, 2.84, 24.05], [-0.05, 1.32, 25.99], [-6.01, 0.06, 26.04], [-5.42, 5.29, 28.36], [-0.28, 2.06, 28.32], [-6.0, 5.14, 6.8], [-7.99, 1.94, 6.8], [-3.28, 3.97, 46.75], [-4.11, 5.61, 46.96], [-3.4, 0.97, 45.47], [-4.1, 2.81, 45.44], [-3.41, 3.79, 43.83], [-1.42, 3.77, 43.86], [-3.42, 0.95, 42.29], [-4.09, 2.82, 42.29], [-3.42, 3.78, 40.72], [-1.43, 3.77, 40.72], [-6.08, 2.84, 39.15], [-4.09, 2.82, 39.15], [-3.42, 3.78, 37.58], [-4.09, 5.65, 37.58], [-3.42, 0.95, 36.01], [-4.09, 2.82, 36.01], [-3.41, 3.78, 34.44], [-1.43, 3.77, 34.43], [-3.41, 0.95, 32.89], [-4.09, 2.81, 32.86], [-3.42, 3.75, 31.28], [-1.42, 3.83, 31.27], [-3.48, 0.88, 29.71], [-4.24, 2.67, 29.78], [-5.95, 0.2, 46.75], [-6.78, 1.84, 46.96], [-6.07, 2.86, 45.47], [-6.77, 4.7, 45.44], [-6.08, 0.02, 43.83], [-4.09, 0.0, 43.86], [-6.08, 2.84, 42.29], [-6.76, 4.71, 42.29], [-6.08, 0.01, 40.72], [-4.09, 5.65, 40.72], [-0.75, 4.73, 39.15], [-6.76, 4.71, 39.15], [-6.08, 0.01, 37.58], [-6.76, 1.88, 37.58], [-6.08, 2.84, 36.01], [-6.76, 4.71, 36.01], [-6.08, 0.01, 34.46], [-4.1, 5.64, 34.44], [-6.07, 2.84, 32.91], [-6.76, 4.7, 32.89], [-6.06, 0.01, 31.36], [-4.07, 5.61, 31.32], [-6.27, 2.76, 29.78], [-6.68, 4.72, 29.76], [-0.61, 2.08, 46.75], [-1.45, 3.73, 46.96], [-0.74, 4.74, 45.47], [-1.43, 0.93, 45.44], [-0.74, 1.91, 43.83], [-6.76, 1.89, 43.86], [-0.75, 4.73, 42.29], [-1.43, 0.94, 42.29], [-0.75, 1.9, 40.72], [-6.76, 1.88, 40.72], [-3.42, 0.95, 39.15], [-1.43, 0.94, 39.15], [-0.75, 1.9, 37.58], [-1.43, 3.77, 37.58], [-0.75, 4.73, 36.01], [-1.43, 0.94, 36.01], [-0.75, 1.91, 34.46], [-6.76, 1.87, 34.45], [-0.75, 4.75, 32.88], [-1.44, 0.95, 32.87], [-0.77, 1.95, 31.35], [-6.8, 1.84, 31.39], [-0.7, 4.86, 29.73], [-1.41, 1.07, 29.68]], "relaxed_positions_A": [[-2.0, 4.23, 8.04], [-4.0, 2.85, 8.04], [-4.0, 1.42, 10.01], [-2.0, 0.0, 10.02], [-2.0, 4.25, 12.02], [-4.0, 2.83, 12.02], [-4.0, 1.41, 14.02], [-2.0, 5.66, 14.02], [-2.0, 4.24, 16.02], [-4.0, 2.83, 16.02], [-4.0, 1.41, 18.02], [-2.0, 0.0, 18.02], [-2.0, 4.24, 20.02], [-4.0, 2.83, 20.02], [-4.0, 1.41, 22.02], [-2.0, 5.66, 22.02], [-2.04, 4.22, 23.95], [-3.99, 2.79, 24.02], [-4.0, 1.5, 26.12], [-2.01, 5.59, 25.93], [-1.72, 4.03, 27.77], [-3.98, 3.29, 27.96], [-2.0, 5.14, 6.8], [-3.99, 1.94, 6.8], [-6.0, 4.23, 8.04], [-8.0, 2.85, 8.04], [-8.0, 1.42, 10.01], [-6.0, 0.0, 10.02], [-6.0, 4.25, 12.02], [-8.0, 2.83, 12.02], [0.0, 1.41, 14.02], [-6.0, 5.66, 14.02], [-6.0, 4.24, 16.02], [0.0, 2.83, 16.02], [0.0, 1.41, 18.02], [-6.0, 0.0, 18.02], [-6.0, 4.24, 20.02], [0.0, 2.83, 20.02], [0.0, 1.41, 22.02], [-6.0, 5.66, 22.02], [-5.97, 4.22, 24.05], [-0.01, 2.85, 24.05], [-0.05, 1.31, 25.97], [-6.0, 0.08, 25.99], [-5.42, 5.28, 28.32], [-0.28, 2.09, 28.27], [-6.0, 5.14, 6.8], [-7.99, 1.94, 6.8], [-3.28, 3.99, 46.74], [-4.11, 5.64, 46.96], [-3.4, 0.99, 45.46], [-4.1, 2.83, 45.43], [-3.41, 3.81, 43.82], [-1.42, 3.8, 43.85], [-3.41, 0.98, 42.28], [-4.09, 2.84, 42.28], [-3.41, 3.8, 40.71], [-1.42, 3.79, 40.71], [-6.08, 2.86, 39.14], [-4.09, 2.84, 39.14], [-3.41, 3.8, 37.57], [-4.09, 5.67, 37.57], [-3.41, 0.98, 36.0], [-4.09, 2.84, 36.0], [-3.41, 3.8, 34.42], [-1.43, 3.79, 34.43], [-3.41, 0.96, 32.87], [-4.09, 2.83, 32.85], [-3.42, 3.77, 31.25], [-1.42, 3.86, 31.27], [-3.49, 0.88, 29.68], [-4.27, 2.68, 29.77], [-5.94, 0.22, 46.74], [-6.78, 1.86, 46.96], [-6.07, 2.88, 45.46], [-6.76, 4.72, 45.43], [-6.07, 0.04, 43.82], [-4.09, 0.02, 43.85], [-6.08, 2.86, 42.28], [-6.76, 4.73, 42.28], [-6.08, 0.03, 40.71], [-4.09, 5.67, 40.71], [-0.75, 4.75, 39.14], [-6.76, 4.73, 39.14], [-6.08, 0.03, 37.57], [-6.76, 1.9, 37.57], [-6.08, 2.86, 36.0], [-6.76, 4.73, 36.0], [-6.08, 0.03, 34.44], [-4.09, 5.67, 34.43], [-6.07, 2.86, 32.89], [-6.76, 4.72, 32.88], [-6.06, 0.03, 31.34], [-4.07, 5.63, 31.32], [-6.29, 2.77, 29.76], [-6.68, 4.74, 29.75], [-0.61, 2.1, 46.74], [-1.44, 3.75, 46.96], [-0.73, 4.76, 45.46], [-1.43, 0.95, 45.43], [-0.74, 1.93, 43.82], [-6.75, 1.91, 43.85], [-0.75, 4.75, 42.28], [-1.42, 0.96, 42.28], [-0.75, 1.92, 40.71], [-6.76, 1.9, 40.71], [-3.41, 0.98, 39.14], [-1.42, 0.96, 39.14], [-0.75, 1.92, 37.57], [-1.42, 3.79, 37.57], [-0.75, 4.75, 36.0], [-1.42, 0.96, 36.0], [-0.74, 1.93, 34.44], [-6.76, 1.9, 34.45], [-0.75, 4.77, 32.87], [-1.44, 0.98, 32.87], [-0.78, 1.99, 31.32], [-6.81, 1.86, 31.39], [-0.72, 4.92, 29.72], [-1.41, 1.13, 29.67]], "largest_force_eV_per_A": 0.062}, "notes_on_the_results": {"warnings": ["Alone, the slab of Ge has states deep in its gap, as a face that isn't fully reconstructed does. Its bare levels, the dipole and the work may therefore be far from a real surface's, and so may the line-up where the crystals hardly bond.", "The joined cell has rearranged, moving an atom of Ge in Ge by 1.2 Å, and another search could end elsewhere."]}, "run_times": ["structure search with the learned potential PET-MAD and D3 (120 atoms): 173 s on 16 vCPUs (AMD EPYC).", "r²SCAN+rVV10 potentials and edges of a bulk crystal in our DFT code, 2 runs (2 atoms): 3 to 6 s each on 16 vCPUs (AMD EPYC).", "HSE06 band edges of a bulk crystal in our DFT code, 2 runs (2 atoms): 4 s each on 16 vCPUs (AMD EPYC).", "r²SCAN+rVV10 relaxation of a slab in our DFT code, 3 runs (48 to 120 atoms): 52 to 302 s each on 16 vCPUs (AMD EPYC, Intel Xeon).", "r²SCAN+rVV10 single point of a slab in our DFT code, 3 runs (48 to 120 atoms): 32 to 190 s each on 16 vCPUs (AMD EPYC, Intel Xeon)."]}